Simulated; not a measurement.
{"formula": "YSb3O9", "space_group": "Cmcm", "property": "effective masses", "method": {"name": "r²SCAN without spin–orbit coupling or phonons, as the bare bands' conductivity masses, averaged over each edge's carriers at 300 K", "program": "The DFT code and BoltzTraP2 26.3.1", "known_error": "In our tests against HSE06 with spin–orbit coupling, r²SCAN's mean masses were 8% off for the electrons of 12 semiconductors and 13% off for the holes of nine, which were mostly too light."}, "notes": ["A carrier's mass is the harmonic mean over directions.", "The distance to the next band is the least at one k-point, among the states within 0.1 eV of the edge.", "Values are capped at 50 mₑ. A heavier mass is only rough, and the interpolation's noise can make it far too light.", "Coordinates of k are in the reciprocal axes of the conventional cell.", "The remaining notes are on the crystal's structure and ground state.", "The gap in r²SCAN is typically 20 to 30% too narrow, by our tests."], "structure": {"cell": {"a": 6.545, "b": 8.787, "c": 11.465}, "sites": [["Y", "4c", 0, 0.253, 0.25], ["Sb", "4a", 0, 0, 0], ["Sb", "8f", 0, 0.3769, 0.593], ["O", "4c", 0, 0.5472, 0.25], ["O", "8f", 0, 0.1613, 0.6201], ["O", "8f", 0, 0.3932, 0.076], ["O", "16h", 0.194, 0.1161, 0.1031]], "relaxed_in": "r²SCAN", "starting_structure": "a guess, made by putting other elements into another crystal's structure, and relaxing or resizing it with learned potentials"}, "values": {"electron_mass_mₑ": 0.38, "electron_masses_by_direction_mₑ": {"along a": 0.37, "along c": 0.38, "along b": 0.39}, "electron_density_of_states_mass_mₑ": 0.37, "effective_density_of_conduction_states_at_300_K_per_cm3": 5.7e+18, "conduction_bottom_at": "Γ", "distance_to_the_next_conduction_band_eV": 1.14, "hole_mass_mₑ": 2.1, "hole_masses_by_direction_mₑ": {"along b": 1.3, "along a": 1.5, "along c": "over 50"}, "hole_density_of_states_mass_mₑ": 4.5, "effective_density_of_valence_states_at_300_K_per_cm3": 2.4e+20, "valence_top_at": "zone-boundary point k = (0, 0, 0.5)", "distance_to_the_next_valence_band_eV": 0.0}, "ground_state": {"method": "r²SCAN", "program": "dft", "energy_above_hull_meV_per_atom": 26, "magnetic_order": "none"}, "notes_on_the_results": {"notes": ["The valence band comes within 0.02 eV of its top at Γ too.", "Holes, whose edge lies at the zone-boundary point k = (0, 0, 0.5): 1.29 mₑ along b, 1.52 along a and 310 along c, with a harmonic mean of 2.09. Their band comes within 0.02 eV of that edge at Γ, where the gap counts as direct. Their density-of-states mass, with all bands and valleys, is 4.53 mₑ. Two bands meet at the edge, to within 5 meV.", "The remaining notes are on the crystal's structure and ground state.", "The crystal lies 26 meV per atom above another structure of this formula, one built by analogy with a form of YTa₃O₉, in space group P2_1/m."]}, "run_times": {"this_property": ["r²SCAN single point with band energies, 6 runs (26 atoms, 30 k-points): from 10 s (bands at 106 k-points) to 47 s (bands at 320 k-points) on 16 vCPUs (AMD EPYC), summing to 2.4 min.", "r²SCAN single point with band energies (26 atoms, 30 k-points, bands at 1 k-point): 14 s on 4 vCPUs (AMD EPYC).", "BoltzTraP2, band interpolation and Boltzmann transport (26 atoms, 5 bands, 262 irreducible k-points): 8 s on 4 vCPUs (AMD EPYC).", "Together these used 39 vCPU-minutes."]}}